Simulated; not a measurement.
{"series": "Adsorption of the hydrides of C, N, O and F on hydroxylated anatase TiO₂(001), with 4.7 terminal OH per nm², beyond DFT", "what_changes": "the element", "about": "These values are gathered from the members' own records, and the series may have further members that aren't given here. A pair of members is compared in the methods that have both. The methods disagree on it if two put it in opposite orders, each by more than any stated margin, and it's otherwise too close to tell if one is within that margin. Signs are counted likewise. A percentage is null where the mean size is within the margin. Agreement between methods doesn't show that they're right.", "quantities": [{"quantity": "adsorption energy, in eV", "methods_and_checks": ["Plane-wave PAW DFT, with one adsorbate in a periodic slab's cell. A learned potential proposed the poses, r²SCAN+rVV10 relaxed the best, and the other functionals took its lowest structure, which they relaxed again on metals and left as it was elsewhere, so another form may be lower in them. Each value is for the lowest structure found in which the adsorbate stays whole, counted from the clean slab and the free adsorbate, and is negative for binding. A member that reacted in every start, or in effect in its lowest structure, is missing. Reactions weren't searched for and no barrier was calculated, so a member with no remark on a lower product may be only metastable too. Members can also differ in their cell, as each one's coverage shows, and unlike surfaces in their slab's thickness and in how fully they're ended. The methods beyond DFT are single points on r²SCAN+rVV10's structures. The RPA takes the whole slab and PBEsol's orbitals, and rSE adds renormalised single excitations. A CCSD(T)-corrected value is RPA+rSE's on the slab, or failing that r²SCAN+rVV10's, plus CCSD(T)'s difference from it on a capped cluster."], "members": [{"member": "CH4", "note": "0.8 per nm²; no bond to the surface; in r²SCAN+rVV10 its class is unchecked against measurements; in RPA+rSE its class is unchecked against measurements", "RPA+rSE": -0.19, "RPA": -0.13, "r²SCAN+rVV10": -0.19, "rev-vdW-DF2": -0.15, "RPBE-D3": -0.21, "HSE06-D3": -0.21, "ωB97M-V": -0.18}, {"member": "NH3", "note": "0.8 per nm²; N bonded to the surface's Ti at 2.27 Å; the search also met a lower product of a reaction, at -0.97 eV in r²SCAN+rVV10; in r²SCAN+rVV10 its class is unchecked against measurements; in RPA+rSE its class is unchecked against measurements", "RPA+rSE": -0.89, "RPA": -0.76, "r²SCAN+rVV10": -0.87, "rev-vdW-DF2": -0.74, "RPBE-D3": -0.72, "HSE06-D3": -0.84, "ωB97M-V": -0.84}, {"member": "H2O", "note": "0.8 per nm²; hydrogen-bonded; in r²SCAN+rVV10 its class is unchecked against measurements; in RPA+rSE its class is unchecked against measurements", "RPA+rSE": -0.67, "RPA": -0.54, "r²SCAN+rVV10": -0.71, "rev-vdW-DF2": -0.67, "RPBE-D3": -0.61, "HSE06-D3": -0.69, "ωB97M-V": -0.6}, {"member": "HF", "note": "0.8 per nm²; hydrogen-bonded; the search also met a lower product of a reaction, at -1.16 eV in r²SCAN+rVV10; in r²SCAN+rVV10 its class is unchecked against measurements; in RPA+rSE its class is unchecked against measurements", "RPA+rSE": -0.61, "RPA": -0.51, "r²SCAN+rVV10": -0.69, "rev-vdW-DF2": -0.64, "RPBE-D3": -0.57, "HSE06-D3": -0.67, "ωB97M-V": -0.6}], "agreement": {"margin": 0.05, "all methods": {"on_each_member's_sign": {"agree": 4, "disagree": 0}, "on_each_pair's_order": {"agree": 5, "disagree": 0, "too_close_to_tell": 1}}, "RPA against RPA+rSE": {"on_each_member's_sign": {"agree": 4, "disagree": 0}, "on_each_pair's_order": {"agree": 5, "disagree": 0, "too_close_to_tell": 1}, "mean_difference": 0.105, "mean_absolute_difference_as_percent_of_the_mean_size": 17.8, "mean_absolute_difference_in_changes_between_members_as_percent_of_their_mean_size": 11.1}, "r²SCAN+rVV10 against RPA+rSE": {"on_each_member's_sign": {"agree": 4, "disagree": 0}, "on_each_pair's_order": {"agree": 5, "disagree": 0, "too_close_to_tell": 1}, "mean_difference": -0.025, "mean_absolute_difference_as_percent_of_the_mean_size": 5.9, "mean_absolute_difference_in_changes_between_members_as_percent_of_their_mean_size": 15.7}, "rev-vdW-DF2 against RPA+rSE": {"on_each_member's_sign": {"agree": 4, "disagree": 0}, "on_each_pair's_order": {"agree": 5, "disagree": 0, "too_close_to_tell": 1}, "mean_difference": 0.04, "mean_absolute_difference_as_percent_of_the_mean_size": 9.3, "mean_absolute_difference_in_changes_between_members_as_percent_of_their_mean_size": 26.9}, "RPBE-D3 against RPA+rSE": {"on_each_member's_sign": {"agree": 4, "disagree": 0}, "on_each_pair's_order": {"agree": 5, "disagree": 0, "too_close_to_tell": 1}, "mean_difference": 0.0625, "mean_absolute_difference_as_percent_of_the_mean_size": 12.3, "mean_absolute_difference_in_changes_between_members_as_percent_of_their_mean_size": 27.3}, "HSE06-D3 against RPA+rSE": {"on_each_member's_sign": {"agree": 4, "disagree": 0}, "on_each_pair's_order": {"agree": 5, "disagree": 0, "too_close_to_tell": 1}, "mean_difference": -0.0125, "mean_absolute_difference_as_percent_of_the_mean_size": 6.4, "mean_absolute_difference_in_changes_between_members_as_percent_of_their_mean_size": 15.3}, "ωB97M-V against RPA+rSE": {"on_each_member's_sign": {"agree": 4, "disagree": 0}, "on_each_pair's_order": {"agree": 5, "disagree": 0, "too_close_to_tell": 1}, "mean_difference": 0.035, "mean_absolute_difference_as_percent_of_the_mean_size": 5.9, "mean_absolute_difference_in_changes_between_members_as_percent_of_their_mean_size": 10.2}}}]}